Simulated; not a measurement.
{"material": "P4₃2₁2 Cu₂S(100) on P-4m2 InGaSb₂(100) [zincblende (110)]", "family": "junctions of semiconductors and insulators", "design": {"substrate": "InGaSb2", "film": "Cu2S", "fit": 1}, "method": "One abrupt interface between two stoichiometric slabs in vacuum, at 0 K, with the film strained to the substrate. Indices are on the axes of each space group's standard setting. Each crystal was relaxed beforehand in r²SCAN+rVV10 in VASP. The learned potential PET-MAD ranked its faces and endings, and with D3 chose the arrangement, and but for magnetic metals and some other magnets set the film's thinning and inner displacements and each slab's far face, which DFT holds as they are. r²SCAN+rVV10 in our DFT code (PAW, 480 eV, dipole correction) relaxed up to 6 Å on each side of the interface, and the same atoms of each slab alone, for up to three pairs of endings. The values are those of the pair with the highest work of separation less the cost of its two cuts, which is the potential's less what the bare slabs gain in DFT. Band edges are those of the unstrained bulk crystals in HSE06, plus any spin–orbit shift from r²SCAN in VASP, lined up by the atoms' potentials in each slab's middle, and followed to the interface along any field there.", "check_against_measurements": {"summary": "The valence offsets were compared with published measurements on 103 pairs, whatever face was measured, and the conduction offsets on 40, many of them derived from measured gaps. They were 0.91 and 0.93 eV off (root mean square). Half of the valence offsets were within 0.38 eV, but 19 missed by over 1 eV, and the worst by 3.9 eV. Sorted afterwards, those with a face that is said to be made neutral by a partly filled plane, or with a warning of a field, did no better than predicting no change, and those with a gap of over 6 eV were about 1.2 eV off. The work and the dipole are unchecked. About a fifth of the library was added after this comparison: most of its magnets, ordered alloys and semimetals, every crystal of over 24 atoms, and those with Pr, Nd or a noble gas.", "properties": {"valence offset": {"bar": "missed, with a mean error in a change of 0.92 eV, against a bar of 0.35 and 1.76 for predicting no change", "least_change_taken_as_resolved": "0.95 eV"}, "conduction offset": {"bar": "missed, with a mean error in a change of 0.70 eV, against a bar of 0.35 and 1.42 for predicting no change", "least_change_taken_as_resolved": "0.95 eV"}}}, "warnings": ["Under this face, InGaSb₂'s ordered cell has planes with unlike shares of In and Ga, where a random alloy's are alike. So its bare levels and the values belong to this ordering and ending, and needn't be the alloy's.", "InGaSb₂ is a small ordered cell, which stands for a crystal whose mixed atoms are usually disordered. Its gap and band edges may differ from a random one's by a few tenths of an eV.", "Nothing tests how far the two crystals would react in time, or whether this interface could be grown. Other faces, endings or oxygen contents can give very different values."], "caution": "Some of these results are doubtful; see the notes after them.", "substrate": {"formula": "InGaSb2", "space_group": "P-4m2", "lattice_lengths_A": [4.445, 4.445, 6.388], "face": "(100)", "cells_in_the_ending": 1, "outer_planes_before_relaxing": "InSb, GaSb at 2.2 Å", "on_the_relaxed_bare_face": "each element's outermost atom lies at a depth of 0.0 Å for Sb, 0.7 Å for In and 2.4 Å for Ga", "hse06_gap_eV": 0.11, "r2scan_rvv10_gap_without_spin_orbit_coupling_eV": 0.06, "spin_orbit_coupling_included": true, "bare_ionisation_energy_eV": 4.44, "bare_electron_affinity_eV": 4.33}, "film": {"formula": "Cu2S", "space_group": "P4_32_12", "lattice_lengths_A": [3.968, 3.968, 11.116], "face": "(100)", "cells_in_the_ending": 1, "outer_planes_before_relaxing": "Cu, CuS at 0.7 Å, Cu at 2.0 Å, Cu₂S₂ at 2.6 Å (the cut goes through a plane of Cu₂S₂, and leaves it partly filled, with CuS)", "on_the_relaxed_bare_face": "each element's outermost atom lies at a depth of 0.0 Å for S and 0.3 Å for Cu", "note": "The lattice lengths are the unstrained crystal's, and the bare levels the strained film's.", "hse06_gap_eV": 1.32, "r2scan_rvv10_gap_without_spin_orbit_coupling_eV": 0.51, "spin_orbit_coupling_included": true, "bare_ionisation_energy_eV": 5.95, "bare_electron_affinity_eV": 4.63}, "fit": "2 cells of Cu₂S(100) on 3 of InGaSb₂(100), with [010] along [011], in 85.2 Å² and 204 atoms; the film is strained by −1.0% and −2.5% in the plane and +2.3% along its normal", "values": {"valence_offset_eV": -0.9, "conduction_offset_eV": 0.31, "work_of_separation_J_per_m2": 0.44, "shortest_distance_across_A": 2.53, "interface_dipole_eV": 0.61, "alignment": "straddling (type I), with the lower conduction edge in InGaSb₂ and the higher valence edge in InGaSb₂"}, "standard_errors": {}, "definitions": {"valence_offset_eV": "The film's valence edge less the substrate's.", "conduction_offset_eV": "The film's conduction edge less the substrate's.", "work_of_separation_J_per_m2": "The energy to part the interface into two relaxed slabs, with the film still strained.", "shortest_distance_across_A": "The shortest distance between an atom of the substrate and one of the film.", "interface_dipole_eV": "How far joining raises the film's levels against the substrate's, from where a common vacuum level puts them."}, "search": ["the learned potential PET-MAD, with D3's dispersion, relaxed 32 placings of 2 pairs of endings, and has a work of separation of 0.46 J/m² for this one", "InGaSb₂ ends, before relaxing and in one cell of its face, in InSb, GaSb at 2.2 Å", "Cu₂S ends, before relaxing and in one cell of its face, in Cu, CuS at 0.7 Å, Cu at 2.0 Å, Cu₂S₂ at 2.6 Å (the cut goes through a plane of Cu₂S₂, and leaves it partly filled, with CuS)", "InGaSb₂'s indices are on its ordered cell's axes, and its (100) is the (110) face of its parent zincblende", "Cu₂S is chiral, and the search may have laid it in either hand"], "other_endings": ["in the same DFT with InGaSb₂ ending in GaSb, InSb at 2.2 Å, which ranks 0.04 J/m² behind: valence offset −0.51 eV, conduction offset +0.70 eV, dipole +0.85 eV and work of separation 0.40 J/m², with a bare ionisation energy of 4.59 eV for InGaSb₂ and S–Ga nearest across (its joined cell's furthest atom, of Cu, moved 1.49 Å; less sure, for charge in r²SCAN's own bands, a rearranged joined cell, a rearranged bare slab and a slab that may have changed form)"], "bonding": "shortest distance across 2.53 Å (Cu–Sb, the film's atom first); contacts within 1.17 times their covalent radii and 0.7 Å of both atoms' shortest: Cu–Sb 4.7 per nm² at 2.53–3.12 Å, S–In 2.3 per nm² at 2.63–2.79 Å, Cu–In 2.3 per nm² at 2.88–2.92 Å", "structure": {"cell_A": [[4.445, 6.388, 0.0], [-8.889, 6.388, 0.0], [0.0, 0.0, 60.48]], "symbols": "Ga Sb In Sb Ga Sb In Sb Ga Sb In Sb Ga Sb In Sb Ga Sb In Sb Ga Sb In Sb Ga Sb In Sb Ga Sb In Sb Ga Sb In Sb Ga Sb In Sb Ga Sb In Sb Ga Sb In Sb Ga Sb In Sb Ga Sb In Sb Ga Sb In Sb Cu Cu S Cu S Cu Cu S Cu Cu S Cu Cu S Cu Cu S Cu Cu S Cu Cu S Cu Cu S Cu Cu S Cu Cu S Cu Cu S Cu Cu S Cu Cu S Cu Cu S Cu Cu S Cu Cu S Cu Cu S Cu Cu S Cu Cu S Cu Cu S Cu Cu S Cu Cu S Cu S Cu Cu Cu Cu S Cu S Cu Cu S Cu Cu S Cu Cu S Cu Cu S Cu Cu S Cu Cu S Cu Cu S Cu Cu S Cu Cu S Cu Cu S Cu Cu S Cu Cu S Cu Cu S Cu Cu S Cu Cu S Cu Cu S Cu Cu S Cu Cu S Cu Cu S Cu Cu S Cu Cu S Cu S Cu Cu", "substrate_atoms": 60, "positions_from_the_learned_potential_A": [[-2.23, 9.15, 7.51], [-4.45, 7.95, 6.65], [-4.44, 6.47, 9.09], [-2.22, 11.12, 9.25], [-2.22, 9.58, 11.41], [-4.44, 8.1, 11.41], [-4.44, 6.39, 13.64], [-2.22, 11.07, 13.64], [-2.22, 9.58, 15.86], [-4.44, 8.1, 15.86], [-4.44, 6.39, 18.08], [-2.22, 11.07, 18.08], [-2.22, 9.58, 20.3], [-4.44, 8.1, 20.3], [-4.43, 6.36, 22.5], [-2.22, 11.05, 22.55], [-2.2, 9.76, 24.92], [-4.37, 8.15, 24.68], [-4.73, 6.12, 26.51], [-2.36, 10.92, 27.32], [-6.67, 9.15, 7.51], [-0.0, 1.56, 6.65], [0.0, 0.08, 9.09], [2.22, 4.74, 9.25], [2.22, 3.19, 11.41], [0.0, 1.71, 11.41], [0.0, 0.0, 13.64], [2.22, 4.68, 13.64], [2.22, 3.19, 15.86], [0.0, 1.71, 15.86], [0.0, 0.0, 18.08], [2.22, 4.68, 18.08], [2.22, 3.19, 20.3], [0.0, 1.71, 20.3], [-4.44, 12.77, 22.51], [2.2, 4.73, 22.46], [-6.61, 9.53, 24.56], [0.02, 1.75, 24.68], [-4.46, 12.69, 26.76], [2.26, 4.49, 26.78], [-2.23, 2.76, 7.51], [-0.0, 7.95, 6.65], [0.0, 6.47, 9.09], [-2.22, 4.74, 9.25], [-2.22, 3.19, 11.41], [-0.0, 8.1, 11.41], [-0.0, 6.39, 13.64], [-2.22, 4.68, 13.64], [-2.22, 3.19, 15.86], [-0.0, 8.1, 15.86], [-0.0, 6.39, 18.08], [-2.22, 4.68, 18.08], [-2.22, 3.19, 20.3], [-0.0, 8.1, 20.3], [-0.03, 6.45, 22.58], [-2.21, 4.67, 22.53], [-2.2, 3.2, 24.77], [-0.02, 8.16, 24.84], [-0.0, 6.11, 26.75], [-2.45, 4.63, 27.03], [-3.08, 8.91, 52.82], [-5.42, 8.27, 52.32], [-4.22, 7.29, 53.83], [-3.03, 6.58, 52.09], [-6.55, 9.63, 51.1], [-4.28, 9.71, 50.59], [-1.66, 4.89, 50.49], [-0.95, 6.73, 51.38], [2.87, 5.2, 50.17], [-2.1, 8.33, 50.36], [1.7, 6.74, 49.01], [-0.64, 6.58, 48.94], [-6.01, 8.92, 48.97], [-4.94, 6.81, 49.05], [1.27, 4.69, 48.14], [-3.93, 5.32, 47.7], [-6.26, 9.69, 46.89], [-4.0, 9.66, 47.17], [-1.1, 4.23, 46.86], [-1.94, 6.33, 47.13], [2.89, 5.49, 46.3], [-3.25, 7.57, 45.75], [1.37, 6.37, 44.87], [-0.88, 6.42, 45.13], [-6.04, 8.63, 44.82], [-5.17, 6.54, 45.1], [1.1, 4.19, 44.25], [-3.86, 5.31, 43.7], [-6.26, 9.69, 42.83], [-4.0, 9.66, 43.11], [-1.1, 4.23, 42.8], [-1.94, 6.33, 43.07], [2.89, 5.49, 42.24], [-3.25, 7.57, 41.69], [1.37, 6.37, 40.81], [-0.88, 6.42, 41.07], [-6.04, 8.63, 40.77], [-5.17, 6.54, 41.05], [1.1, 4.19, 40.19], [-3.86, 5.31, 39.64], [-6.26, 9.69, 38.77], [-4.0, 9.66, 39.05], [-1.1, 4.23, 38.74], [-1.94, 6.33, 39.01], [2.89, 5.49, 38.18], [-3.25, 7.57, 37.63], [1.37, 6.37, 36.75], [-0.88, 6.42, 37.02], [-6.04, 8.63, 36.71], [-5.17, 6.54, 36.99], [1.1, 4.19, 36.13], [-3.86, 5.31, 35.58], [-6.26, 9.69, 34.71], [-4.0, 9.66, 34.99], [-1.1, 4.23, 34.68], [-1.94, 6.33, 34.95], [2.89, 5.53, 34.21], [-3.82, 7.14, 33.75], [1.28, 6.1, 32.75], [-0.99, 6.39, 32.91], [-6.08, 8.42, 32.88], [-5.68, 6.12, 32.79], [1.06, 3.93, 32.01], [-3.94, 5.34, 31.69], [-6.59, 8.98, 30.64], [-4.7, 9.91, 31.36], [-1.46, 4.43, 31.45], [-2.21, 6.5, 30.94], [-5.69, 10.48, 29.09], [0.8, 6.31, 29.23], [-1.33, 5.5, 29.16], [0.72, 4.0, 29.37], [-5.3, 5.72, 52.82], [-3.19, 11.46, 52.32], [-2.0, 10.48, 53.83], [-0.81, 9.78, 52.09], [-8.77, 6.44, 51.1], [-6.51, 6.52, 50.59], [0.57, 8.08, 50.49], [-3.17, 3.53, 51.38], [0.65, 2.0, 50.17], [-4.32, 5.14, 50.36], [-0.52, 3.55, 49.01], [-2.86, 3.39, 48.94], [-3.79, 12.11, 48.97], [-2.72, 10.01, 49.05], [-0.96, 1.5, 48.14], [-1.71, 8.52, 47.7], [-8.48, 6.5, 46.89], [-6.23, 6.47, 47.17], [1.12, 7.42, 46.86], [-4.16, 3.14, 47.13], [0.67, 2.3, 46.3], [-5.48, 4.38, 45.75], [-0.85, 3.18, 44.87], [-3.1, 3.22, 45.13], [-3.82, 11.83, 44.82], [-2.95, 9.74, 45.1], [-1.12, 1.0, 44.25], [-1.64, 8.5, 43.7], [-8.48, 6.5, 42.83], [-6.23, 6.47, 43.11], [1.12, 7.42, 42.8], [-4.16, 3.14, 43.07], [0.67, 2.3, 42.24], [-5.48, 4.38, 41.69], [-0.85, 3.18, 40.81], [-3.1, 3.22, 41.07], [-3.82, 11.83, 40.77], [-2.95, 9.74, 41.05], [-1.12, 1.0, 40.19], [-1.64, 8.5, 39.64], [-8.48, 6.5, 38.77], [-6.23, 6.47, 39.05], [1.12, 7.42, 38.74], [-4.16, 3.14, 39.01], [0.67, 2.3, 38.18], [-5.48, 4.38, 37.63], [-0.85, 3.18, 36.75], [-3.1, 3.22, 37.02], [-3.82, 11.83, 36.71], [-2.95, 9.74, 36.99], [-1.12, 1.0, 36.13], [-1.64, 8.5, 35.58], [-8.48, 6.5, 34.71], [-6.23, 6.47, 34.99], [1.12, 7.42, 34.68], [-4.16, 3.14, 34.95], [0.64, 2.37, 34.21], [-1.38, 10.35, 33.63], [-1.1, 2.71, 32.83], [-3.5, 3.04, 32.79], [-3.67, 11.44, 33.04], [-3.18, 9.18, 32.83], [3.32, 6.29, 31.79], [-1.37, 8.56, 31.54], [-4.15, 11.82, 30.31], [-7.27, 6.9, 31.26], [1.11, 7.65, 31.04], [-4.17, 3.35, 30.59], [-0.5, 2.19, 30.73], [-0.45, 2.15, 28.47], [-2.38, 3.1, 29.2], [3.03, 6.65, 29.27]], "relaxed_positions_A": [[-2.23, 9.15, 7.51], [-4.45, 7.95, 6.65], [-4.44, 6.47, 9.09], [-2.22, 11.12, 9.25], [-2.22, 9.58, 11.41], [-4.44, 8.1, 11.41], [-4.44, 6.39, 13.64], [-2.22, 11.07, 13.64], [-2.22, 9.58, 15.86], [-4.44, 8.1, 15.86], [-4.44, 6.39, 18.08], [-2.22, 11.07, 18.08], [-2.22, 9.58, 20.3], [-4.44, 8.1, 20.3], [-4.42, 6.36, 22.51], [-2.22, 11.07, 22.54], [-2.18, 9.76, 24.89], [-4.36, 8.17, 24.67], [-4.71, 6.15, 26.52], [-2.34, 10.9, 27.31], [-6.67, 9.15, 7.51], [-0.0, 1.56, 6.65], [0.0, 0.08, 9.09], [2.22, 4.74, 9.25], [2.22, 3.19, 11.41], [0.0, 1.71, 11.41], [0.0, 0.0, 13.64], [2.22, 4.68, 13.64], [2.22, 3.19, 15.86], [0.0, 1.71, 15.86], [0.0, 0.0, 18.08], [2.22, 4.68, 18.08], [2.22, 3.19, 20.3], [0.0, 1.71, 20.3], [-4.44, 12.78, 22.51], [2.2, 4.74, 22.44], [-6.59, 9.56, 24.54], [0.06, 1.76, 24.69], [-4.42, 12.73, 26.8], [2.29, 4.51, 26.77], [-2.23, 2.76, 7.51], [-0.0, 7.95, 6.65], [0.0, 6.47, 9.09], [-2.22, 4.74, 9.25], [-2.22, 3.19, 11.41], [0.0, 8.1, 11.41], [0.0, 6.39, 13.64], [-2.22, 4.68, 13.64], [-2.22, 3.19, 15.86], [0.0, 8.1, 15.86], [0.0, 6.39, 18.08], [-2.22, 4.68, 18.08], [-2.22, 3.19, 20.3], [0.0, 8.1, 20.3], [-0.03, 6.46, 22.58], [-2.2, 4.67, 22.53], [-2.18, 3.2, 24.76], [-0.0, 8.17, 24.83], [0.01, 6.13, 26.75], [-2.43, 4.65, 27.01], [-3.07, 8.88, 52.88], [-5.41, 8.23, 52.38], [-4.22, 7.25, 53.89], [-3.03, 6.55, 52.15], [-6.55, 9.6, 51.16], [-4.28, 9.68, 50.65], [-1.65, 4.85, 50.55], [-0.95, 6.69, 51.44], [2.87, 5.16, 50.23], [-2.1, 8.3, 50.42], [1.71, 6.71, 49.07], [-0.63, 6.55, 49.0], [-6.01, 8.89, 49.03], [-4.94, 6.78, 49.11], [1.27, 4.66, 48.2], [-3.93, 5.29, 47.76], [-6.25, 9.66, 46.95], [-4.0, 9.63, 47.23], [-1.1, 4.2, 46.92], [-1.94, 6.3, 47.19], [2.89, 5.46, 46.36], [-3.25, 7.54, 45.81], [1.37, 6.34, 44.93], [-0.88, 6.39, 45.19], [-6.04, 8.6, 44.88], [-5.17, 6.51, 45.16], [1.1, 4.16, 44.31], [-3.86, 5.27, 43.76], [-6.25, 9.66, 42.89], [-4.0, 9.63, 43.17], [-1.1, 4.2, 42.86], [-1.94, 6.3, 43.13], [2.89, 5.46, 42.3], [-3.25, 7.54, 41.75], [1.37, 6.34, 40.87], [-0.88, 6.39, 41.13], [-6.04, 8.6, 40.83], [-5.17, 6.51, 41.11], [1.1, 4.16, 40.25], [-3.86, 5.27, 39.7], [-6.25, 9.66, 38.83], [-4.0, 9.63, 39.11], [-1.1, 4.2, 38.8], [-1.94, 6.3, 39.07], [2.89, 5.46, 38.24], [-3.25, 7.54, 37.69], [1.37, 6.34, 36.81], [-0.88, 6.39, 37.08], [-6.04, 8.6, 36.77], [-5.17, 6.51, 37.05], [1.1, 4.16, 36.19], [-3.86, 5.27, 35.64], [-6.25, 9.66, 34.77], [-4.0, 9.63, 35.05], [-1.1, 4.2, 34.74], [-1.94, 6.3, 35.01], [2.94, 5.47, 34.22], [-3.82, 7.08, 33.78], [1.31, 6.1, 32.79], [-0.98, 6.32, 32.96], [-6.11, 8.44, 32.89], [-5.72, 6.12, 32.83], [0.98, 3.92, 32.03], [-3.97, 5.32, 31.75], [-6.61, 8.97, 30.69], [-4.67, 9.9, 31.39], [-1.51, 4.4, 31.44], [-2.24, 6.5, 31.0], [-5.74, 10.45, 29.11], [0.76, 6.28, 29.27], [-1.38, 5.48, 29.19], [0.66, 3.98, 29.38], [-5.3, 5.69, 52.88], [-3.19, 11.43, 52.38], [-1.99, 10.45, 53.89], [-0.81, 9.74, 52.15], [-8.77, 6.41, 51.16], [-6.5, 6.49, 50.65], [0.57, 8.05, 50.55], [-3.17, 3.5, 51.44], [0.65, 1.97, 50.23], [-4.32, 5.11, 50.42], [-0.51, 3.51, 49.07], [-2.86, 3.36, 49.0], [-3.78, 12.08, 49.03], [-2.71, 9.97, 49.11], [-0.95, 1.46, 48.2], [-1.71, 8.48, 47.76], [-8.48, 6.46, 46.95], [-6.22, 6.43, 47.23], [1.12, 7.39, 46.92], [-4.16, 3.1, 47.19], [0.67, 2.26, 46.36], [-5.47, 4.35, 45.81], [-0.85, 3.14, 44.93], [-3.1, 3.19, 45.19], [-3.81, 11.79, 44.88], [-2.94, 9.7, 45.16], [-1.12, 0.96, 44.31], [-1.64, 8.47, 43.76], [-8.48, 6.46, 42.89], [-6.22, 6.43, 43.17], [1.12, 7.39, 42.86], [-4.16, 3.1, 43.13], [0.67, 2.26, 42.3], [-5.47, 4.35, 41.75], [-0.85, 3.14, 40.87], [-3.1, 3.19, 41.13], [-3.81, 11.79, 40.83], [-2.94, 9.7, 41.11], [-1.12, 0.96, 40.25], [-1.64, 8.47, 39.7], [-8.48, 6.46, 38.83], [-6.22, 6.43, 39.11], [1.12, 7.39, 38.8], [-4.16, 3.1, 39.07], [0.67, 2.26, 38.24], [-5.47, 4.35, 37.69], [-0.85, 3.14, 36.81], [-3.1, 3.19, 37.08], [-3.81, 11.79, 36.77], [-2.94, 9.7, 37.05], [-1.12, 0.96, 36.19], [-1.64, 8.47, 35.64], [-8.48, 6.46, 34.77], [-6.22, 6.43, 35.05], [1.12, 7.39, 34.74], [-4.16, 3.1, 35.01], [0.64, 2.33, 34.24], [-1.34, 10.31, 33.63], [-1.07, 2.76, 32.87], [-3.48, 3.01, 32.84], [-3.63, 11.44, 33.05], [-3.18, 9.15, 32.91], [3.31, 6.19, 31.77], [-1.33, 8.52, 31.64], [-4.15, 11.78, 30.27], [-7.3, 6.88, 31.26], [1.11, 7.62, 31.07], [-4.17, 3.33, 30.65], [-0.56, 2.13, 30.75], [-0.47, 2.12, 28.47], [-2.4, 3.1, 29.21], [2.97, 6.63, 29.29]], "largest_force_eV_per_A": 0.029}, "notes_on_the_results": {"warnings": ["r²SCAN inverts InGaSb₂'s bands, at least with spin–orbit coupling, so its shifts are those of its p and s levels at Γ, which were told apart once beforehand. Its edges are less sure for that.", "Cu₂S's bare levels, and so the dipole, are those of its partly filled plane, and may be far from a real surface's. So may the line-up, where the crystals hardly bond.", "The joined cell has rearranged, moving an atom of Cu in Cu₂S by 1.7 Å, and another search could end elsewhere.", "Alone, the slab of Cu₂S has rearranged, moving an atom of Cu by 1.7 Å, much as in the joined cell. Its bare levels are that slab's, and the work is measured against it.", "In the joined cell, through much of the slab of Cu₂S, some distances between neighbours have changed by about 0.4 Å beyond any strain, so it may no longer have the structure that is named."]}, "run_times": ["structure search with the learned potential PET-MAD and D3 (204 atoms): 1,034 s on 16 vCPUs (AMD EPYC).", "r²SCAN+rVV10 potentials and edges of a bulk crystal in our DFT code, 2 runs (4 to 12 atoms): 4 to 11 s each on 16 vCPUs (AMD EPYC, Intel Xeon).", "HSE06 band edges of a bulk crystal in our DFT code, 2 runs (4 to 12 atoms): 6 to 13 s each on 16 vCPUs (AMD EPYC).", "r²SCAN+rVV10 relaxation of a slab in our DFT code, 5 runs (60 to 204 atoms): 53 to 903 s each on 16 vCPUs (AMD EPYC, Intel Xeon).", "r²SCAN+rVV10 single point of a slab in our DFT code, 5 runs (60 to 204 atoms): 59 to 815 s each on 16 vCPUs (Intel Xeon)."]}